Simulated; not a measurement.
{"property": "local vibrational modes of a defect", "host": "quartz-type GeO₂", "formula": "GeO2", "defect": "an interstitial H paired with an interstitial H", "symbol": "H_i–H_i", "charge": "0", "space_group_of_the_host": "P3_121", "series": ["Local modes of an interstitial H paired with another defect, in quartz-type GeO₂", "Local modes of H_i–H_i in quartz-type GeO₂, by charge", "Local modes of H_i–H_i(0) across hosts"], "method": "Every value is calculated by DFT, and not measured, in the plane-wave PAW program VASP 6.6.1, and is in the meta-GGA r²SCAN unless it's under another method's name. The cell has 72 sites, on the lattice of r²SCAN in our DFT code, with one mean-value k-point, a cutoff of 500 eV and the PAW files Ge_d, H_GW and O_GW_new. Each run began with a rough one in PBEsol. The form and spin that it starts from were the lowest at this charge in HSE06, in a search of many sites, shapes and spins in our DFT code, on an earlier build, in which this charge is stable for some Fermi levels. That leaves out states whose carrier spreads into the host's bands. Such a search misses a lower form in about 4% of cases. r²SCAN relaxed that start, and moved each light atom (H#2 and H#1) by ±0.02 Å along three axes. The other force constants began as the perfect supercell's in r²SCAN, with guessed springs for new bonds. Those that a local mode needs were then calculated, by further moves along it, until at least 95% of it lay along calculated moves. That analysis is by our own code. To compare methods, the screened hybrid HSE06 and the GGAs PBEsol and RPBE were each set to relax the defect in that cell, and to move it there along the highest of those modes, up to three (only the highest of a degenerate set), allowing for a small change in their shape. All keep that one lattice. Each method's own would change its values. A stretch's anharmonic levels solve Schrödinger's equation on r²SCAN's curve along that mode alone. That leaves out its coupling to bends, rotation and the neighbours' own motion, which matters most for H between two atoms or in a strong hydrogen bond. There is no dispersion term, spin–orbit coupling, temperature or zero-point expansion of the lattice.", "lab_check": "For modes of H, r²SCAN passed a check against 43 measured lines, mostly stretches, in Si, Ge, III–V and II–VI compounds and oxides. Taking the anharmonic fundamental where one is given, it was 3.3% off on average and 12% at worst, and its changes between defects in one host were 15% off, with the right sign in all 61 that were over 3%. Ten of those stretches have only a harmonic value, which was 5% too high on average. With the same anharmonic shifts, HSE06 was about 4% off (mostly too high), PBEsol 6% (mostly too low) and RPBE 3%. Over both H and heavier atoms, 45 isotope shifts were 4.6% off. Most of the measured lines were read in abstracts, reviews and tables, and no mode in a gap of the host's bands was among them.", "known_error": "In 95 defects in oxides, nitrides and other crystals with wide gaps, a cell of about twice this size changed local modes by 0.5% on average and 2.6% at most, but for one that relaxed otherwise. A 2×2×2 k-mesh changed those of about 120 defects by 0.2% on average and 3% at most. Harder PAW files at 950 eV changed 115 defects' modes by 0.5% on average and 7% at most. Moving every atom changed three defects' by at most 0.2%. A mode near a band's edge can count as local in one cell and not in another, and one can be missed if it's weakly localised, above all in a gap, or if it lies mostly on a displaced neighbour. Under 1,000 cm⁻¹ HSE06's values, which come from its forces, are now and then rough. ", "definitions": "A local mode here lies outside the perfect crystal's phonon bands (over 1% above their top, or in a gap and 2.5% clear of them), and has at least 30% of its kinetic energy on the light atoms and their neighbours. The defect's other atoms may have modes of their own, which are given apart, and only where they were calculated and lie over 2% above the bands. The point group is that of the atoms within about 3 Å of the defect, to 0.05 Å. Modes that it makes degenerate are given as one, at their mean, since the cell's shape and its k-points can split them, and can lower the point group too. Wavenumbers are harmonic unless they're called anharmonic, and are for each element's commonest isotope. Whether a mode shows in infrared absorption or Raman scattering isn't calculated. A light atom's force constants and own wavenumbers are with every other atom held, along its three principal axes, and aren't lines of a spectrum. Its quartiles are those of the wavenumbers among which its kinetic energy along that axis is shared once all atoms move. Inside the host's bands these are rough, since they rest mostly on the perfect crystal's force constants, and are no sharp lines. A small v is a vacancy.", "notes": ["The perfect host's force constants were calculated with the PAW file Ge_d_GW in place of Ge_d."], "structure_in_r²SCAN": {"shape": "One H lies between the sites, with 1 H at 0.74 Å and 2 O at 2.14 to 2.15 Å. One H lies between the sites, with 1 H at 0.74 Å and 4 O at 2.14 to 2.52 Å. Those two atoms are 0.74 Å apart.", "point_group": "C2", "atoms_Å": {"H#1": "0.000 0.000 0.000", "H#2": "-0.361 0.641 0.015", "O#3": "-1.380 1.664 -1.576"}, "largest_force_left_eV/Å": 0.005}, "electrons_in_r²SCAN": {"net_spin_μB": 0, "least_gap_within_one_spin_at_the_k_point_eV": 4.39, "energies_of_other_net_spins_above_it_unrelaxed_eV": {"2 μB": 4.52}}, "top_of_the_host's_phonon_bands_in_r²SCAN": "985 cm⁻¹, from the force constants of a perfect cell of 126 sites. Those lack the long-range field of the longest longitudinal optical waves, which may lie higher, or in a gap. Without that field a gap among the optical bands can also close, and a mode in it then isn't listed.", "local_modes": [{"r²SCAN_wavenumber_cm⁻¹": 4437, "degeneracy": 1, "lies": "350% above the host's phonon bands", "motion": "It mainly stretches H#1–H#2.", "shares_of_its_kinetic_energy": {"H#1": 0.5, "H#2": 0.5}, "moves_for_a_longest_of_1": {"H#1": "0.49 -0.87 -0.02", "H#2": "-0.49 0.87 0.02"}, "changes_of_bonds_with_those_moves": {"H#1–H#2": 2.0}, "direction_of_H#2's_move": "89° from the c axis", "isotopes_in_r²SCAN": [{"change": "D in place of H at H#2 and H#1", "wavenumber_cm⁻¹": 3139, "shift_cm⁻¹": -1298.4, "ratio_of_H's_to_D's": 1.414}], "anharmonic_in_r²SCAN": {"fundamental_cm⁻¹": 4224, "change_from_the_harmonic_%": -4.8, "first_overtone_cm⁻¹": 8231, "fundamental_with_D_cm⁻¹": 3033, "ratio_of_H's_to_D's": 1.393, "change_in_H#2–H#1_in_Å_and_energy_in_eV": ["-0.313 4.235", "-0.156 0.648", "0.000 0.000", "0.156 0.328", "0.313 1.000", "0.469 1.754", "0.625 2.480"]}, "by_method_cm⁻¹": {"r²SCAN": 4437, "HSE06": 4461, "PBEsol": 4175, "RPBE": 4413}, "methods'_range_as_%_of_their_mean": 6.6}, {"r²SCAN_wavenumber_cm⁻¹": 770, "degeneracy": 1, "lies": "in the gap between the host's phonon bands, from 613 to 855 cm⁻¹", "motion": "The H₂ molecule both rattles and turns, and its turning is far from harmonic.", "shares_of_its_kinetic_energy": {"H#2": 0.76, "H#1": 0.12}, "moves_for_a_longest_of_1": {"H#1": "-0.13 -0.04 -0.37", "H#2": "-0.88 -0.47 -0.09"}, "direction_of_H#2's_move": "85° from the c axis", "isotopes_in_r²SCAN": [{"change": "D in place of H at H#2 and H#1", "no_value": "It then mixes with other modes, or no longer counts as local."}], "by_method_cm⁻¹": {"r²SCAN": 770, "HSE06": 781, "PBEsol": 738, "RPBE": 753}, "methods'_range_as_%_of_their_mean": 5.7}, {"r²SCAN_wavenumber_cm⁻¹": 733, "degeneracy": 1, "lies": "in the gap between the host's phonon bands, from 613 to 855 cm⁻¹", "motion": "The H₂ molecule both rattles and turns, and its turning is far from harmonic.", "shares_of_its_kinetic_energy": {"H#1": 0.83, "H#2": 0.13}, "moves_for_a_longest_of_1": {"H#1": "0.81 0.47 -0.34", "H#2": "-0.08 -0.05 0.39"}, "direction_of_H#1's_move": "70° from the c axis", "isotopes_in_r²SCAN": [{"change": "D in place of H at H#2 and H#1", "no_value": "It then mixes with other modes, or no longer counts as local."}], "by_method_cm⁻¹": {"r²SCAN": 733, "HSE06": 733, "PBEsol": 697, "RPBE": 707}, "methods'_range_as_%_of_their_mean": 5.0}, {"r²SCAN_wavenumber_cm⁻¹": 633, "degeneracy": 1, "lies": "in the gap between the host's phonon bands, from 613 to 855 cm⁻¹, but so near them that the longest longitudinal optical waves, which the cell lacks, may reach it", "motion": "The H₂ molecule mainly rattles as a whole.", "shares_of_its_kinetic_energy": {"H#2": 0.45, "H#1": 0.44, "O#3": 0.02}, "moves_for_a_longest_of_1": {"H#1": "-0.49 0.87 -0.01", "H#2": "-0.45 0.89 -0.05", "O#3": "0.02 -0.03 0.05"}, "direction_of_H#2's_move": "87° from the c axis", "isotopes_in_r²SCAN": [{"change": "D in place of H at H#2 and H#1", "no_value": "It then mixes with other modes, or no longer counts as local."}]}, {"r²SCAN_wavenumber_cm⁻¹": 357, "degeneracy": 1, "lies": "in the gap between the host's phonon bands, from 330 to 444 cm⁻¹", "motion": "The H₂ molecule turns, and its turning is far from harmonic.", "shares_of_its_kinetic_energy": {"H#1": 0.36, "H#2": 0.3, "O#3": 0.07}, "moves_for_a_longest_of_1": {"H#1": "-0.48 -0.25 -0.84", "H#2": "0.33 0.16 0.84", "O#3": "0.00 -0.11 0.03"}, "direction_of_H#1's_move": "33° from the c axis", "isotopes_in_r²SCAN": [{"change": "D in place of H at H#2 and H#1", "no_value": "It then mixes with other modes, or no longer counts as local."}]}], "light_atoms_in_r²SCAN": [{"atom": "H#2", "neighbours_Å": {"H#1": 0.736}, "principal_axes": [{"axis": "-0.49 0.87 0.02", "force_constant_eV/Å²": 37.2, "own_wavenumber_cm⁻¹": 3166}, {"axis": "0.87 0.49 -0.05", "force_constant_eV/Å²": 2.0, "own_wavenumber_cm⁻¹": 735}, {"axis": "0.05 0.01 1.00", "force_constant_eV/Å²": 1.03, "own_wavenumber_cm⁻¹": 528}], "harmonic_zero_point_energy_saved_by_D_meV": 66}, {"atom": "H#1", "neighbours_Å": {"H#2": 0.736}, "principal_axes": [{"axis": "-0.49 0.87 0.02", "force_constant_eV/Å²": 37.2, "own_wavenumber_cm⁻¹": 3168}, {"axis": "0.79 0.45 -0.41", "force_constant_eV/Å²": 1.85, "own_wavenumber_cm⁻¹": 706}, {"axis": "0.37 0.19 0.91", "force_constant_eV/Å²": 0.84, "own_wavenumber_cm⁻¹": 476}], "harmonic_zero_point_energy_saved_by_D_meV": 64}], "bonds_by_method_Å": {"H#1–H#2": {"r²SCAN": 0.736, "HSE06": 0.738, "PBEsol": 0.76, "RPBE": 0.737}}, "host_crystal": {"primitive_cell_Å": ["4.9873 0.0000 0.0000", "-2.4936 4.3191 0.0000", "0.0000 0.0000 5.6746"], "supercell_matrices": {"72 sites": [[-1, -2, -1], [1, 2, -1], [2, 0, 1]]}}, "run_times": ["r²SCAN relaxation, force constants and local modes, in VASP, in the small cell (74 atoms): 4,085 s on 16 vCPUs (AMD EPYC).", "HSE06 relaxation and displacements, in VASP, in the small cell (74 atoms): 4,915 s on 32 vCPUs (AMD EPYC).", "PBEsol relaxation and displacements, in VASP, in the small cell (74 atoms): 618 s on 16 vCPUs (AMD EPYC).", "RPBE relaxation and displacements, in VASP, in the small cell (74 atoms): 930 s on 16 vCPUs (AMD EPYC).", "r²SCAN single point at another spin, in VASP, in the small cell (74 atoms): 227 s on 16 vCPUs (Intel Xeon)."]}